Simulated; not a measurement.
{"material": "Fm-3m Ba₂MgWO₆(110) on F-43m InSb(110)", "family": "junctions of semiconductors and insulators", "design": {"substrate": "InSb", "film": "Ba2MgWO6", "fit": 1}, "method": "One abrupt interface between two stoichiometric slabs in vacuum, at 0 K, with the film strained to the substrate. Indices are on the axes of each space group's standard setting. Each crystal was relaxed beforehand in r²SCAN+rVV10 in VASP. The learned potential PET-MAD ranked its faces and endings, and with D3 chose the arrangement, and but for magnetic metals and some other magnets set the film's thinning and inner displacements and each slab's far face, which DFT holds as they are. r²SCAN+rVV10 in our DFT code (PAW, 480 eV, dipole correction) relaxed up to 6 Å on each side of the interface, and the same atoms of each slab alone, for up to three pairs of endings. The values are those of the pair with the highest work of separation less the cost of its two cuts, which is the potential's less what the bare slabs gain in DFT. Band edges are those of the unstrained bulk crystals in HSE06, plus any spin–orbit shift from r²SCAN in VASP, lined up by the atoms' potentials in each slab's middle, and followed to the interface along any field there.", "check_against_measurements": {"summary": "The valence offsets were compared with published measurements on 103 pairs, whatever face was measured, and the conduction offsets on 40, many of them derived from measured gaps. They were 0.91 and 0.93 eV off (root mean square). Half of the valence offsets were within 0.38 eV, but 19 missed by over 1 eV, and the worst by 3.9 eV. Sorted afterwards, those with a face that is said to be made neutral by a partly filled plane, or with a warning of a field, did no better than predicting no change, and those with a gap of over 6 eV were about 1.2 eV off. The work and the dipole are unchecked. About a fifth of the library was added after this comparison: most of its magnets, ordered alloys and semimetals, every crystal of over 24 atoms, and those with Pr, Nd or a noble gas.", "properties": {"valence offset": {"bar": "missed, with a mean error in a change of 0.92 eV, against a bar of 0.35 and 1.76 for predicting no change", "least_change_taken_as_resolved": "0.95 eV"}, "conduction offset": {"bar": "missed, with a mean error in a change of 0.70 eV, against a bar of 0.35 and 1.42 for predicting no change", "least_change_taken_as_resolved": "0.95 eV"}}}, "known_limit": "Our DFT code often warns that a k-mesh, which is shifted off Γ, lacks the crystal's symmetry. For 107 bulk crystals with that warning, the HSE06 gaps were within 0.1 eV of VASP's. Its effect on the slabs is untested.", "warnings": ["Nothing tests how far the two crystals would react in time, or whether this interface could be grown. Other faces, endings or oxygen contents can give very different values."], "caution": "Some of these results are doubtful; see the notes after them.", "substrate": {"formula": "InSb", "space_group": "F-43m", "lattice_lengths_A": [6.528, 6.528, 6.528], "face": "(110)", "cells_in_the_ending": 1, "outer_planes_before_relaxing": "InSb, InSb at 2.3 Å", "on_the_relaxed_bare_face": "each element's outermost atom lies at a depth of 0.0 Å for Sb and 0.8 Å for In", "hse06_gap_eV": 0.09, "r2scan_rvv10_gap_without_spin_orbit_coupling_eV": 0.09, "spin_orbit_coupling_included": true, "bare_ionisation_energy_eV": 4.59, "bare_electron_affinity_eV": 4.5}, "film": {"formula": "Ba2MgWO6", "space_group": "Fm-3m", "lattice_lengths_A": [8.076, 8.076, 8.076], "face": "(110)", "cells_in_the_ending": 1, "outer_planes_before_relaxing": "O₂, Ba₂MgWO₂ at 1.4 Å, O₄ at 2.8 Å (the cut goes through a plane of O₄, and leaves it partly filled, with O₂)", "on_the_relaxed_bare_face": "each element's outermost atom lies at a depth of 0.0 Å for O, 1.1 Å for W, 1.3 Å for Ba and 1.6 Å for Mg", "note": "The lattice lengths are the unstrained crystal's, and the bare levels the strained film's.", "hse06_gap_eV": 4.29, "r2scan_rvv10_gap_without_spin_orbit_coupling_eV": 3.31, "spin_orbit_coupling_included": true, "bare_ionisation_energy_eV": 7.06, "bare_electron_affinity_eV": 2.77}, "fit": "2 cells of Ba₂MgWO₆(110) on 3 of InSb(110), with [001] along [1-1-2], in 90.4 Å² and 200 atoms; the film is strained by −1.0% and −1.0% in the plane and +0.8% along its normal", "values": {"valence_offset_eV": -3.29, "conduction_offset_eV": 0.91, "work_of_separation_J_per_m2": 0.58, "shortest_distance_across_A": 2.05, "interface_dipole_eV": -0.82, "alignment": "straddling (type I), with the lower conduction edge in InSb and the higher valence edge in InSb"}, "standard_errors": {}, "definitions": {"valence_offset_eV": "The film's valence edge less the substrate's.", "conduction_offset_eV": "The film's conduction edge less the substrate's.", "work_of_separation_J_per_m2": "The energy to part the interface into two relaxed slabs, with the film still strained.", "shortest_distance_across_A": "The shortest distance between an atom of the substrate and one of the film.", "interface_dipole_eV": "How far joining raises the film's levels against the substrate's, from where a common vacuum level puts them."}, "search": ["the learned potential PET-MAD, with D3's dispersion, relaxed 32 placings, and has a work of separation of 0.58 J/m² for this one", "InSb ends, before relaxing and in one cell of its face, in InSb, InSb at 2.3 Å", "Ba₂MgWO₆ ends, before relaxing and in one cell of its face, in O₂, Ba₂MgWO₂ at 1.4 Å, O₄ at 2.8 Å (the cut goes through a plane of O₄, and leaves it partly filled, with O₂)"], "other_endings": [], "bonding": "shortest distance across 2.05 Å (O–Sb, the film's atom first); contacts within 1.17 times their covalent radii and 0.7 Å of both atoms' shortest: O–Sb 1.1 per nm² at 2.05 Å, O–In 2.2 per nm² at 2.18–2.33 Å, Mg–Sb 1.1 per nm² at 2.96 Å, Mg–In 1.1 per nm² at 3.24 Å, Ba–Sb 1.1 per nm² at 3.34 Å, Ba–In 2.2 per nm² at 3.47–3.60 Å", "structure": {"cell_A": [[4.616, 6.528, 0.0], [-9.231, 6.528, 0.0], [0.0, 0.0, 56.0]], "symbols": "In Sb In Sb In Sb In Sb In Sb In Sb In Sb In Sb In Sb In Sb In Sb In Sb In Sb In Sb In Sb In Sb In Sb In Sb In Sb In Sb In Sb In Sb In Sb In Sb In Sb In Sb In Sb In Sb In Sb In Sb O O Ba Ba Mg W O O O O O O Ba Ba Mg W O O O O O O Ba Ba Mg W O O O O O O Ba Ba Mg W O O O O O O Ba Ba Mg W O O O O O O Ba Ba Mg W O O O O O O Ba Ba Mg W O O O O O O Ba Ba Mg W O O O O O O Ba Ba Mg W O O O O O O Ba Ba Mg W O O O O O O Ba Ba Mg W O O O O O O Ba Ba Mg W O O O O O O Ba Ba Mg W O O O O O O Ba Ba Mg W O O O O", "substrate_atoms": 60, "positions_from_the_learned_potential_A": [[-2.31, 10.26, 7.58], [-4.62, 11.63, 6.76], [-4.61, 6.47, 9.26], [-2.3, 8.11, 9.35], [-2.31, 9.79, 11.63], [-4.62, 11.42, 11.63], [-4.62, 6.53, 13.94], [-2.31, 8.16, 13.94], [-2.31, 9.79, 16.24], [-4.62, 11.42, 16.24], [-4.62, 6.53, 18.55], [-2.31, 8.16, 18.55], [-2.31, 9.79, 20.86], [-4.62, 11.42, 20.86], [-4.62, 6.53, 23.17], [-2.31, 8.16, 23.17], [-2.39, 9.91, 25.43], [-4.82, 11.31, 25.45], [-4.51, 5.91, 28.0], [-2.39, 7.95, 27.48], [2.3, 3.73, 7.58], [0.0, 5.1, 6.76], [-4.61, 13.0, 9.26], [-6.92, 8.11, 9.35], [2.31, 3.26, 11.63], [-0.0, 4.9, 11.63], [0.0, 0.0, 13.94], [-6.92, 8.16, 13.94], [-6.92, 9.79, 16.24], [-0.0, 4.9, 16.24], [0.0, 0.0, 18.55], [-6.92, 8.16, 18.55], [2.31, 3.26, 20.86], [-0.0, 4.9, 20.86], [0.0, 0.0, 23.17], [-6.92, 8.16, 23.17], [-6.96, 9.44, 25.73], [0.24, 4.96, 25.5], [4.18, 6.5, 27.66], [-7.03, 7.66, 28.02], [-2.31, 3.73, 7.58], [-4.62, 5.1, 6.76], [0.01, 6.47, 9.26], [2.31, 8.11, 9.35], [-2.31, 3.26, 11.63], [-4.62, 4.9, 11.63], [0.0, 6.53, 13.94], [-2.31, 1.63, 13.94], [-2.31, 3.26, 16.24], [-4.62, 4.9, 16.24], [0.0, 6.53, 18.55], [2.31, 8.16, 18.55], [-2.31, 3.26, 20.86], [-4.62, 4.9, 20.86], [0.0, 6.53, 23.17], [-2.31, 1.63, 23.17], [-2.16, 3.52, 25.21], [-4.61, 4.88, 25.4], [0.33, 7.18, 27.32], [-2.07, 2.31, 27.65], [-4.33, 10.41, 49.24], [-2.01, 8.77, 49.24], [-4.23, 8.09, 47.95], [-2.11, 11.09, 47.94], [-3.17, 4.69, 47.66], [-0.86, 7.96, 48.13], [-4.32, 3.06, 48.0], [-2.02, 6.32, 48.0], [-1.97, 8.74, 46.58], [-4.37, 10.43, 46.58], [-4.41, 5.56, 46.48], [-6.55, 7.08, 46.48], [0.24, 9.52, 45.11], [-1.97, 6.39, 45.11], [-3.17, 9.59, 45.1], [-5.48, 6.32, 45.05], [-4.37, 7.88, 45.07], [-6.59, 4.76, 45.07], [-6.58, 7.1, 43.71], [-4.38, 5.54, 43.71], [-4.38, 10.43, 43.58], [-1.96, 8.74, 43.58], [-4.33, 7.95, 42.2], [-6.63, 4.69, 42.2], [-3.17, 4.69, 42.2], [-0.87, 7.95, 42.2], [0.24, 9.53, 42.2], [-1.97, 6.38, 42.2], [-1.96, 8.74, 40.83], [-4.38, 10.44, 40.83], [-4.38, 5.54, 40.7], [-6.58, 7.1, 40.7], [0.29, 9.58, 39.33], [-2.02, 6.33, 39.33], [-3.17, 9.59, 39.33], [-5.48, 6.32, 39.33], [-4.38, 7.9, 39.33], [-6.58, 4.75, 39.33], [-6.58, 7.1, 37.96], [-4.38, 5.54, 37.95], [-4.38, 10.43, 37.82], [-1.96, 8.74, 37.83], [-4.33, 7.95, 36.45], [-6.63, 4.69, 36.45], [-3.17, 4.69, 36.45], [-0.87, 7.95, 36.45], [0.24, 9.53, 36.45], [-1.97, 6.38, 36.45], [-1.96, 8.74, 35.08], [-4.38, 10.44, 35.08], [-4.37, 5.53, 34.92], [-6.59, 7.11, 34.91], [0.27, 9.57, 33.6], [-2.02, 6.33, 33.6], [-3.18, 9.6, 33.58], [-5.48, 6.32, 33.57], [-4.36, 7.87, 33.57], [-6.59, 4.76, 33.56], [-6.53, 7.11, 32.15], [-4.4, 5.52, 32.18], [-4.37, 10.45, 32.12], [-2.0, 8.75, 32.04], [-4.3, 8.04, 30.72], [-2.06, 11.15, 30.64], [-3.22, 4.69, 30.85], [-0.85, 7.9, 30.73], [0.25, 9.48, 30.74], [-2.02, 6.36, 30.77], [-1.96, 8.7, 29.32], [-4.28, 10.39, 29.47], [0.29, 7.14, 49.24], [2.6, 5.5, 49.24], [0.38, 4.82, 47.95], [2.51, 7.82, 47.94], [-7.79, 7.95, 47.66], [-5.48, 11.22, 48.13], [-8.94, 6.33, 48.0], [-6.64, 9.59, 48.0], [2.64, 5.48, 46.58], [0.24, 7.17, 46.58], [0.21, 2.3, 46.48], [-1.93, 3.81, 46.48], [-4.37, 12.79, 45.11], [-6.59, 9.65, 45.11], [1.44, 6.32, 45.1], [-0.86, 3.06, 45.05], [0.24, 4.62, 45.07], [-1.97, 1.5, 45.07], [-1.96, 3.84, 43.71], [0.24, 2.28, 43.71], [0.23, 7.17, 43.58], [2.66, 5.47, 43.58], [0.29, 4.69, 42.2], [-2.02, 1.43, 42.2], [-7.79, 7.95, 42.2], [-5.48, 11.22, 42.2], [-4.38, 12.79, 42.2], [-6.58, 9.64, 42.2], [2.65, 5.47, 40.83], [0.24, 7.17, 40.83], [0.23, 2.28, 40.7], [-1.96, 3.84, 40.7], [-4.33, 12.85, 39.33], [-6.63, 9.59, 39.33], [1.44, 6.32, 39.33], [-0.87, 3.06, 39.33], [0.24, 4.63, 39.33], [-1.97, 1.48, 39.33], [-1.96, 3.84, 37.96], [0.24, 2.28, 37.95], [0.23, 7.17, 37.82], [2.66, 5.47, 37.83], [0.29, 4.69, 36.45], [-2.02, 1.43, 36.45], [-7.79, 7.95, 36.45], [-5.48, 11.22, 36.45], [-4.38, 12.79, 36.45], [-6.58, 9.64, 36.45], [2.65, 5.47, 35.08], [0.24, 7.17, 35.08], [0.25, 2.28, 34.9], [-1.98, 3.85, 34.89], [-4.34, 12.81, 33.56], [-6.6, 9.64, 33.56], [1.45, 6.3, 33.58], [-0.86, 3.07, 33.56], [0.24, 4.63, 33.55], [-1.98, 1.5, 33.57], [-1.94, 3.81, 32.11], [0.23, 2.3, 32.13], [0.22, 7.14, 32.11], [2.6, 5.51, 32.03], [0.39, 4.68, 30.63], [2.56, 7.83, 30.82], [-7.75, 7.95, 30.86], [-5.42, 11.21, 30.6], [-4.3, 12.81, 30.8], [-6.61, 9.71, 30.76], [2.87, 5.6, 29.25], [0.22, 7.01, 29.46]], "relaxed_positions_A": [[-2.31, 10.26, 7.58], [-4.62, 11.63, 6.76], [-4.61, 6.47, 9.26], [-2.3, 8.11, 9.35], [-2.31, 9.79, 11.63], [-4.62, 11.42, 11.63], [-4.62, 6.53, 13.94], [-2.31, 8.16, 13.94], [-2.31, 9.79, 16.24], [-4.62, 11.42, 16.24], [-4.62, 6.53, 18.55], [-2.31, 8.16, 18.55], [-2.31, 9.79, 20.86], [-4.62, 11.42, 20.86], [-4.62, 6.53, 23.17], [-2.31, 8.16, 23.17], [-2.35, 9.92, 25.43], [-4.81, 11.28, 25.43], [-4.46, 5.82, 28.06], [-2.39, 7.93, 27.46], [2.3, 3.73, 7.58], [0.0, 5.1, 6.76], [-4.61, 13.0, 9.26], [-6.92, 8.11, 9.35], [2.31, 3.26, 11.63], [0.0, 4.9, 11.63], [0.0, 0.0, 13.94], [-6.92, 8.16, 13.94], [-6.92, 9.79, 16.24], [0.0, 4.9, 16.24], [0.0, 0.0, 18.55], [-6.92, 8.16, 18.55], [2.31, 3.26, 20.86], [0.0, 4.9, 20.86], [0.0, 0.0, 23.17], [-6.92, 8.16, 23.17], [-6.94, 9.39, 25.74], [0.28, 4.94, 25.5], [4.22, 6.51, 27.61], [-7.0, 7.6, 28.01], [-2.31, 3.73, 7.58], [-4.62, 5.1, 6.76], [0.01, 6.47, 9.26], [2.31, 8.11, 9.35], [-2.31, 3.26, 11.63], [-4.62, 4.9, 11.63], [0.0, 6.53, 13.94], [-2.31, 1.63, 13.94], [-2.31, 3.26, 16.24], [-4.62, 4.9, 16.24], [0.0, 6.53, 18.55], [2.31, 8.16, 18.55], [-2.31, 3.26, 20.86], [-4.62, 4.9, 20.86], [0.0, 6.53, 23.17], [-2.31, 1.63, 23.17], [-2.14, 3.53, 25.19], [-4.58, 4.9, 25.41], [0.34, 7.16, 27.3], [-2.05, 2.3, 27.64], [-4.35, 10.41, 49.24], [-2.03, 8.77, 49.24], [-4.25, 8.09, 47.95], [-2.13, 11.09, 47.95], [-3.19, 4.7, 47.66], [-0.88, 7.96, 48.14], [-4.34, 3.07, 48.0], [-2.04, 6.33, 48.0], [-1.99, 8.74, 46.58], [-4.39, 10.44, 46.58], [-4.43, 5.56, 46.48], [-6.56, 7.08, 46.49], [0.23, 9.53, 45.12], [-1.99, 6.39, 45.12], [-3.19, 9.59, 45.11], [-5.5, 6.33, 45.05], [-4.39, 7.89, 45.08], [-6.6, 4.77, 45.07], [-6.6, 7.11, 43.71], [-4.4, 5.54, 43.71], [-4.4, 10.44, 43.58], [-1.98, 8.74, 43.58], [-4.34, 7.95, 42.21], [-6.65, 4.7, 42.21], [-3.19, 4.69, 42.21], [-0.88, 7.96, 42.21], [0.22, 9.53, 42.21], [-1.99, 6.38, 42.21], [-1.98, 8.74, 40.84], [-4.4, 10.44, 40.83], [-4.4, 5.54, 40.7], [-6.59, 7.11, 40.71], [0.27, 9.59, 39.33], [-2.03, 6.33, 39.33], [-3.19, 9.59, 39.33], [-5.5, 6.33, 39.33], [-4.39, 7.9, 39.33], [-6.6, 4.75, 39.33], [-6.6, 7.11, 37.96], [-4.4, 5.54, 37.96], [-4.4, 10.44, 37.83], [-1.98, 8.74, 37.83], [-4.34, 7.95, 36.45], [-6.65, 4.7, 36.45], [-3.19, 4.69, 36.45], [-0.88, 7.96, 36.45], [0.22, 9.53, 36.45], [-1.99, 6.38, 36.45], [-1.98, 8.74, 35.08], [-4.4, 10.44, 35.08], [-4.39, 5.54, 34.95], [-6.61, 7.11, 34.93], [0.25, 9.57, 33.59], [-2.03, 6.34, 33.58], [-3.2, 9.6, 33.56], [-5.5, 6.33, 33.59], [-4.38, 7.88, 33.59], [-6.6, 4.76, 33.58], [-6.55, 7.11, 32.17], [-4.41, 5.53, 32.2], [-4.39, 10.45, 32.12], [-2.02, 8.75, 32.05], [-4.32, 8.04, 30.72], [-2.08, 11.16, 30.63], [-3.24, 4.7, 30.84], [-0.86, 7.91, 30.73], [0.23, 9.49, 30.77], [-2.02, 6.36, 30.79], [-1.96, 8.68, 29.31], [-4.3, 10.38, 29.46], [0.27, 7.15, 49.24], [2.59, 5.51, 49.24], [0.37, 4.83, 47.95], [2.49, 7.83, 47.95], [-7.8, 7.96, 47.66], [-5.5, 11.22, 48.14], [-8.96, 6.33, 48.0], [-6.66, 9.59, 48.0], [2.63, 5.48, 46.58], [0.23, 7.18, 46.58], [0.19, 2.3, 46.48], [-1.95, 3.82, 46.49], [-4.39, 12.79, 45.12], [-6.6, 9.66, 45.12], [1.43, 6.33, 45.11], [-0.88, 3.06, 45.05], [0.23, 4.62, 45.08], [-1.99, 1.5, 45.07], [-1.98, 3.84, 43.71], [0.22, 2.28, 43.71], [0.22, 7.18, 43.58], [2.64, 5.48, 43.58], [0.27, 4.69, 42.21], [-2.03, 1.43, 42.21], [-7.81, 7.96, 42.21], [-5.5, 11.22, 42.21], [-4.39, 12.8, 42.21], [-6.6, 9.65, 42.21], [2.63, 5.48, 40.84], [0.22, 7.18, 40.83], [0.22, 2.28, 40.7], [-1.98, 3.84, 40.71], [-4.34, 12.85, 39.33], [-6.65, 9.59, 39.33], [1.43, 6.33, 39.33], [-0.88, 3.06, 39.33], [0.22, 4.64, 39.33], [-1.99, 1.49, 39.33], [-1.98, 3.84, 37.96], [0.22, 2.28, 37.96], [0.22, 7.18, 37.83], [2.64, 5.48, 37.83], [0.27, 4.69, 36.45], [-2.03, 1.43, 36.45], [-7.81, 7.96, 36.45], [-5.5, 11.22, 36.45], [-4.39, 12.8, 36.45], [-6.6, 9.65, 36.45], [2.63, 5.48, 35.08], [0.22, 7.18, 35.08], [0.23, 2.29, 34.92], [-2.0, 3.86, 34.91], [-4.37, 12.81, 33.54], [-6.61, 9.65, 33.54], [1.43, 6.3, 33.57], [-0.87, 3.07, 33.57], [0.22, 4.63, 33.57], [-1.99, 1.51, 33.59], [-1.96, 3.82, 32.14], [0.21, 2.3, 32.15], [0.2, 7.15, 32.13], [2.58, 5.51, 32.04], [0.35, 4.69, 30.62], [2.55, 7.84, 30.83], [-7.76, 7.96, 30.85], [-5.45, 11.21, 30.59], [-4.32, 12.81, 30.8], [-6.63, 9.71, 30.77], [2.84, 5.58, 29.25], [0.21, 7.02, 29.47]], "largest_force_eV_per_A": 0.055}, "notes_on_the_results": {"warnings": ["r²SCAN inverts InSb's bands, at least with spin–orbit coupling, so its shifts are those of its p and s levels at Γ, which were told apart once beforehand. Its edges are less sure for that.", "Ba₂MgWO₆'s bare levels, and so the dipole, are those of its partly filled plane, and may be far from a real surface's. So may the line-up, where the crystals hardly bond."]}, "run_times": ["structure search with the learned potential PET-MAD and D3 (200 atoms): 526 s on 16 vCPUs (AMD EPYC).", "r²SCAN+rVV10 potentials and edges of a bulk crystal in our DFT code, 2 runs (2 to 10 atoms): 5 to 14 s each on 16 vCPUs (AMD EPYC).", "HSE06 band edges of a bulk crystal in our DFT code, 2 runs (2 to 10 atoms): 6 to 14 s each on 16 vCPUs (AMD EPYC).", "r²SCAN+rVV10 relaxation of a slab in our DFT code, 3 runs (60 to 200 atoms): 77 to 1,989 s each on 16 vCPUs (Intel Xeon).", "r²SCAN+rVV10 single point of a slab in our DFT code, 3 runs (60 to 200 atoms): 60 to 441 s each on 16 vCPUs (Intel Xeon)."]}